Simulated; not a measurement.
{"series": "Adsorption of the compounds SiX4 on Si₀.₅Ge₀.₅(100)-(2×1), with one Cl on each dimer atom, beyond DFT", "what_changes": "the ligands", "about": "These values are gathered from the members' own records, and the series may have further members that aren't given here. A pair of members is compared in the methods that have both. The methods disagree on it if two put it in opposite orders, each by more than any stated margin, and it's otherwise too close to tell if one is within that margin. Signs are counted likewise. A percentage is null where the mean size is within the margin. Agreement between methods doesn't show that they're right.", "quantities": [{"quantity": "adsorption energy, in eV", "methods_and_checks": ["Plane-wave PAW DFT, with one adsorbate in a periodic slab's cell. A learned potential proposed the poses, r²SCAN+rVV10 relaxed the best, and the other functionals took its lowest structure, which they relaxed again on metals and left as it was elsewhere, so another form may be lower in them. Each value is for the lowest structure found in which the adsorbate stays whole, counted from the clean slab and the free adsorbate, and is negative for binding. A member that reacted in every start, or in effect in its lowest structure, is missing. Reactions weren't searched for and no barrier was calculated, so a member with no remark on a lower product may be only metastable too. Members can also differ in their cell, as each one's coverage shows, and unlike surfaces in their slab's thickness and in how fully they're ended. The methods beyond DFT are single points on r²SCAN+rVV10's structures. The RPA takes the whole slab and PBEsol's orbitals, and rSE adds renormalised single excitations. A CCSD(T)-corrected value is RPA+rSE's on the slab, or failing that r²SCAN+rVV10's, plus CCSD(T)'s difference from it on a capped cluster."], "members": [{"member": "SiH4", "note": "0.8 per nm²; no bond to the surface; in r²SCAN+rVV10 its class is unchecked against measurements; in RPA+rSE its class is unchecked against measurements", "RPA+rSE": -0.14, "RPA": -0.11, "r²SCAN+rVV10": -0.14, "rev-vdW-DF2": -0.13, "RPBE-D3": -0.13, "HSE06-D3": -0.18, "ωB97M-V": -0.16}, {"member": "SiCl4", "note": "0.8 per nm²; no bond to the surface; in r²SCAN+rVV10 its class is unchecked against measurements; in RPA+rSE its class is unchecked against measurements", "RPA+rSE": -0.29, "RPA": -0.24, "r²SCAN+rVV10": -0.29, "rev-vdW-DF2": -0.26, "RPBE-D3": -0.26, "HSE06-D3": -0.36, "ωB97M-V": -0.32}], "agreement": {"margin": 0.05, "all methods": {"on_each_member's_sign": {"agree": 2, "disagree": 0}, "on_each_pair's_order": {"agree": 1, "disagree": 0}}, "RPA against RPA+rSE": {"on_each_member's_sign": {"agree": 2, "disagree": 0}, "on_each_pair's_order": {"agree": 1, "disagree": 0}, "mean_difference": 0.04, "mean_absolute_difference_as_percent_of_the_mean_size": 18.6, "mean_absolute_difference_in_changes_between_members_as_percent_of_their_mean_size": 13.3}, "r²SCAN+rVV10 against RPA+rSE": {"on_each_member's_sign": {"agree": 2, "disagree": 0}, "on_each_pair's_order": {"agree": 1, "disagree": 0}, "mean_difference": 0.0, "mean_absolute_difference_as_percent_of_the_mean_size": 0.0, "mean_absolute_difference_in_changes_between_members_as_percent_of_their_mean_size": 0.0}, "rev-vdW-DF2 against RPA+rSE": {"on_each_member's_sign": {"agree": 2, "disagree": 0}, "on_each_pair's_order": {"agree": 1, "disagree": 0}, "mean_difference": 0.02, "mean_absolute_difference_as_percent_of_the_mean_size": 9.3, "mean_absolute_difference_in_changes_between_members_as_percent_of_their_mean_size": 13.3}, "RPBE-D3 against RPA+rSE": {"on_each_member's_sign": {"agree": 2, "disagree": 0}, "on_each_pair's_order": {"agree": 1, "disagree": 0}, "mean_difference": 0.02, "mean_absolute_difference_as_percent_of_the_mean_size": 9.3, "mean_absolute_difference_in_changes_between_members_as_percent_of_their_mean_size": 13.3}, "HSE06-D3 against RPA+rSE": {"on_each_member's_sign": {"agree": 2, "disagree": 0}, "on_each_pair's_order": {"agree": 1, "disagree": 0}, "mean_difference": -0.055, "mean_absolute_difference_as_percent_of_the_mean_size": 25.6, "mean_absolute_difference_in_changes_between_members_as_percent_of_their_mean_size": 20.0}, "ωB97M-V against RPA+rSE": {"on_each_member's_sign": {"agree": 2, "disagree": 0}, "on_each_pair's_order": {"agree": 1, "disagree": 0}, "mean_difference": -0.025, "mean_absolute_difference_as_percent_of_the_mean_size": 11.6, "mean_absolute_difference_in_changes_between_members_as_percent_of_their_mean_size": 6.7}}}]}